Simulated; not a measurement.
{"formula": "SrGa2Cl8", "space_group": "P2/c", "property": "orbital make-up of the electronic states", "method": {"name": "r²SCAN+rVV10, with Löwdin's projections of the states", "program": "our DFT code", "known_error": "In our tests on 61 crystals, our DFT code and VASP agreed within 0.05 eV on a centre and 1 point on a share nine times in ten, but another choice of orbitals often changes a share by 10 to 60% of itself, and typically moves a centre by 0.1 eV, or by 0.3 for an early metal's d and 0.7 for a metal's p."}, "notes": ["Our DFT code projects the states on free atoms' orbitals, made orthogonal by Löwdin's method, and our own script averages over energy, so counts and shares are approximate.", "A shell's centre is the mean energy of the middle 80% of its filled states, over all its element's atoms, and its marks are the means around their 10% and 90% points. Its count includes its share of the bonds, so a formally empty shell has one too.", "Energies are from the valence-band top, and states are counted down to −17 eV. A shell may have gaps between its marks, so its centre is a mean and needn't be a level. Weight in a distant band can pull a mark far out, and the centre too.", "The shares of the highest filled and the lowest empty state are means over any states that are degenerate with them. Those within 0.3 eV can differ, since a flatter band nearby can outweigh that state.", "The rest of the states lies in shells that aren't named, such as most elements' outer s, or in no orbital, as between the atoms. Most metals' empty p shells aren't projected on, so their neighbours' counts and shares take in part of that weight.", "The empty d shell of Sr is projected on for the shares, and not for the counts.", "The d shell of Sr is wide enough to take in part of the neighbours' states, so its weight in the filled states can be too high.", "The remaining notes are on the crystal's structure and ground state.", "The gap of a halide in r²SCAN+rVV10 is typically 25 to 35% too narrow, by our tests."], "structure": {"cell": {"a": 6.696, "b": 6.976, "c": 12.892, "beta": 92.33}, "sites": [["Sr", "2e", 0, 0.1748, 0.25], ["Ga", "4g", 0.18, 0.2536, 0.9131], ["Cl", "4g", 0.1289, 0.1637, 0.6197], ["Cl", "4g", 0.231, 0.3357, 0.0755], ["Cl", "4g", 0.2694, 0.4964, 0.3242], ["Cl", "4g", 0.3534, 0.002, 0.8695]], "relaxed_in": "r²SCAN+rVV10", "starting_structure": "a guess, made by putting other elements into another crystal's structure, and relaxing or resizing it with learned potentials"}, "values": {"filled_shells": {"Ga 4s": {"electrons_per_atom": 0.8, "centre_eV": -7.54, "lower_mark_eV": -14.3, "upper_mark_eV": -4.9}, "Ga 4p": {"electrons_per_atom": 1.5, "centre_eV": null, "lower_mark_eV": null, "upper_mark_eV": -2.0}, "Cl 3p": {"electrons_per_atom": 5.5, "centre_eV": -1.28, "lower_mark_eV": -3.3, "upper_mark_eV": -0.3}}, "shares_within_0.3_eV_of_the_valence_band_top_percent": {"Cl 3p": 98, "the rest": 1}, "shares_within_0.3_eV_of_the_conduction_band_bottom_percent": {"Ga 4s": 43, "Cl 3p": 23, "Sr 4d": 11, "Ga 4p": 1, "the rest": 22}, "shares_of_the_highest_filled_state_percent": {"Cl 3p": 99, "the rest": 1}, "shares_of_the_lowest_empty_state_percent": {"Ga 4s": 41, "Cl 3p": 20, "Sr 4d": 11, "Ga 4p": 1, "the rest": 27}}, "ground_state": {"method": "r²SCAN+rVV10", "program": "our DFT code", "energy_above_hull_meV_per_atom": 0, "magnetic_order": "none"}, "notes_on_the_results": {"notes": ["Part of Ga 4p lies far down, among the s bands, which pull its lower mark down to −14.4 eV, and can pull its centre too, which comes out at −6.78 eV, so neither is given as a value."]}, "run_times": {"this_property": ["Our DFT code, r²SCAN+rVV10 single point with density of states, 2 runs (22 atoms, 48 k-points, 360-point k-mesh for the density of states): 55 to 75 s each on 16 vCPUs.", "Of these, the runs added for the analysis of the shells (methods run: r²SCAN+rVV10) used 20 vCPU-minutes.", "Of these, the runs added for the analysis of the band edges (methods run: r²SCAN+rVV10) used 15 vCPU-minutes.", "A calculation may also rest on runs that weren't added for it."]}}